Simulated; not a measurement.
{"material": "Im-3m Fe(100) on I-4 ZnAl₂Se₄(100)", "family": "metals on semiconductors and insulators", "design": {"substrate": "ZnAl2Se4", "film": "Fe", "fit": 1}, "method": "One abrupt interface between two stoichiometric slabs in vacuum, at 0 K, with the film strained to the substrate. Each crystal was relaxed beforehand in r²SCAN+rVV10 in VASP. The learned potential PET-MAD ranked its faces and endings, and with D3 chose the arrangement, and but for a ferromagnet set the film's thinning and inner displacements and each slab's far face, which DFT holds as they are. r²SCAN+rVV10 in our DFT code (PAW, 480 eV, dipole correction) relaxed up to 6 Å on each side of the interface, and the same atoms of each slab alone, for up to three pairs of endings. The values are those of the pair with the highest work of separation less what its two cuts cost in the potential. Band edges are those of the unstrained bulk crystals in HSE06, plus any spin–orbit shift from r²SCAN in VASP, lined up by the atoms' potentials in each slab's middle, and followed to the interface along any field there.", "check_against_measurements": {"summary": "The barriers were compared with published measurements on 249 pairs, whatever face was measured and with a pair's two barriers related by its measured gap, and were 0.45 eV off for electrons and 0.53 for holes (root mean square), with the largest misses on wide gaps. Their differences between two substrates under one metal beat predicting none, though for electrons only narrowly without the gaps of over 5 eV, but those between two metals on one substrate didn't: they were 0.44 eV off against 0.38, though 70% of those measured at 0.2 eV or more had the right sign. The works were compared with those of 62 pairs, mostly from liquid drops on ceramics or glass and then raised by 28% (the median by which the solid metals' calculated surface energies exceed their liquids' measured surface tensions), and were 0.76 J/m² too high on average, most of all on nitrides, SiC and diamond, and their differences were worse than predicting none (1.04 against 0.54 J/m²). The dipole is unchecked. Where two metals' barriers were calculated to differ by 0.65 eV or more, the measured difference was typically a third of that, so a ranking of metals is the calculation's, and may not hold in real contacts. The 25 electron barriers that were calculated at 0.6 eV or less, with 1.5 eV or more for holes, were 0.5 eV too low on average. About a fifth of the library was added after this comparison: most of its magnets, ordered alloys and semimetals, every crystal of over 24 atoms, and those with Pr, Nd or a noble gas. Eleven electron barriers with those metals, seven of them Cr's, were then 0.77 eV off, or 0.43 without Cr on BN, which was 2.2 eV too low. Three more were stopped unfinished.", "properties": {"electron barrier": {"bar": "missed, with an error in a change of substrate of 0.63 eV, against a bar of 0.40 and 1.31 for predicting no change", "least_change_taken_as_resolved": "0.65 eV"}, "hole barrier": {"bar": "missed, with an error in a change of substrate of 0.80 eV, against a bar of 0.40 and 1.71 for predicting no change", "least_change_taken_as_resolved": "0.8 eV"}}, "failed": {"a barrier's change between two metals on one substrate": "an error of 0.44 eV, against a bar of 0.40 and 0.38 for predicting no change", "work of separation": "an error in a change of 1.04 J/m², against a bar of 0.45 and 0.54 for predicting no change"}}, "warnings": ["Nothing tests whether the two crystals would react, or whether this interface could be grown. Other faces, endings or oxygen contents can give very different values."], "caution": "Some of these results are doubtful; see the notes after them.", "substrate": {"formula": "ZnAl2Se4", "space_group": "I-4", "lattice_lengths_A": [5.543, 5.543, 10.852], "face": "(100)", "cells_in_the_ending": 1, "outer_planes_before_relaxing": "Se₂, ZnAl₂ at 1.5 Å, Se₄ at 2.8 Å", "hse06_gap_eV": 3.23, "spin_orbit_coupling_included": true, "bare_ionisation_energy_eV": 7.28, "bare_electron_affinity_eV": 4.05}, "film": {"formula": "Fe", "space_group": "Im-3m", "lattice_lengths_A": [2.855, 2.855, 2.855], "face": "(100)", "cells_in_the_ending": 1, "outer_planes_before_relaxing": "Fe, Fe at 1.4 Å, Fe at 2.9 Å", "bare_work_function_eV": 3.99}, "fit": "8 cells of Fe(100) on 1 of ZnAl₂Se₄(100), with [001] along [010], in 60.2 Å² and 121 atoms; the film is strained by −2.9% and −5.0% in the plane and +4.3% along its normal", "values": {"electron_barrier_eV": 1.65, "hole_barrier_eV": 1.57, "work_of_separation_J_per_m2": 1.39, "shortest_distance_across_A": 2.43, "interface_dipole_eV": -1.71}, "standard_errors": {}, "definitions": {"electron_barrier_eV": "The substrate's conduction edge less the Fermi level.", "hole_barrier_eV": "The Fermi level less the substrate's valence edge.", "work_of_separation_J_per_m2": "The energy to part the interface into two relaxed slabs, with the film still strained.", "shortest_distance_across_A": "The shortest distance between an atom of the substrate and one of the film.", "interface_dipole_eV": "How far joining raises the film's levels against the substrate's, from where a common vacuum level puts them."}, "search": ["the learned potential PET-MAD, with D3's dispersion, relaxed 32 placings, and has a work of separation of 2.29 J/m² for this one", "ZnAl₂Se₄ ends, before relaxing and in one cell of its face, in Se₂, ZnAl₂ at 1.5 Å, Se₄ at 2.8 Å", "the potential has no spin, and was given Cr in place of Fe", "in the search, ferromagnetic Fe kept its bulk's structure throughout"], "other_endings": [], "bonding": "shortest distance across 2.43 Å (Fe–Zn, the film's atom first); contacts within 1.17 times their covalent radii and 0.7 Å of both atoms' shortest: Fe–Zn 3.3 per nm² at 2.43–2.97 Å, Fe–Se 15.0 per nm² at 2.43–2.83 Å, Fe–Al 6.6 per nm² at 2.54–2.84 Å", "structure": {"cell_A": [[5.543, 0.0, 0.0], [0.0, 10.852, 0.0], [0.0, 0.0, 46.08]], "symbols": "Se Se Zn Al Al Se Se Se Se Zn Al Al Se Se Se Se Zn Al Al Se Se Se Se Zn Al Al Se Se Se Se Zn Al Al Se Se Se Se Zn Al Al Se Se Se Se Zn Al Al Se Se Fe Fe Fe Fe Fe Fe Fe Fe Fe Fe Fe Fe Fe Fe Fe Fe Fe Fe Fe Fe Fe Fe Fe Fe Fe Fe Fe Fe Fe Fe Fe Fe Fe Fe Fe Fe Fe Fe Fe Fe Fe Fe Fe Fe Fe Fe Fe Fe Fe Fe Fe Fe Fe Fe Fe Fe Fe Fe Fe Fe Fe Fe Fe Fe Fe Fe Fe Fe Fe Fe Fe Fe", "substrate_atoms": 49, "positions_from_the_learned_potential_A": [[1.46, 1.28, 6.68], [4.11, 4.14, 6.79], [0.35, 0.46, 8.51], [5.17, 4.98, 8.62], [2.74, 2.65, 8.03], [4.13, 6.88, 9.57], [1.45, 9.42, 9.62], [1.42, 3.95, 9.69], [4.1, 1.47, 9.72], [2.76, 5.45, 11.07], [2.79, 10.84, 11.04], [0.01, 8.15, 11.05], [1.37, 1.41, 12.37], [4.23, 3.99, 12.42], [4.08, 9.42, 12.46], [1.4, 6.86, 12.51], [0.0, 0.0, 13.82], [5.54, 5.43, 13.82], [2.77, 2.71, 13.82], [4.14, 6.86, 15.14], [1.46, 9.42, 15.19], [1.31, 3.99, 15.23], [4.17, 1.43, 15.28], [2.77, 5.43, 16.6], [2.77, 0.0, 16.6], [0.0, 8.14, 16.6], [1.37, 1.43, 17.91], [4.23, 3.99, 17.96], [4.08, 9.42, 18.0], [1.4, 6.86, 18.06], [0.0, 0.0, 19.37], [0.0, 5.43, 19.37], [2.77, 2.71, 19.37], [4.13, 6.82, 20.7], [1.45, 9.34, 20.62], [1.32, 4.01, 20.79], [4.2, 1.43, 20.81], [2.71, 5.48, 22.23], [2.74, 10.78, 22.0], [0.03, 8.12, 22.1], [1.4, 1.25, 23.36], [4.3, 4.34, 23.73], [4.19, 9.52, 23.42], [1.26, 6.88, 23.71], [2.8, 8.33, 25.11], [4.32, 6.01, 25.72], [3.07, 2.43, 24.43], [1.5, 3.48, 25.98], [4.3, 0.77, 25.92], [0.17, 4.76, 39.4], [1.56, 3.4, 37.91], [0.17, 4.76, 36.42], [1.56, 3.4, 34.93], [0.17, 4.76, 33.44], [1.56, 3.4, 31.95], [0.17, 4.76, 30.46], [1.56, 3.4, 28.97], [0.17, 4.76, 27.48], [0.17, 2.05, 39.4], [1.56, 0.69, 37.91], [0.17, 2.05, 36.42], [1.56, 0.69, 34.93], [0.17, 2.05, 33.44], [1.56, 0.69, 31.95], [0.17, 2.05, 30.46], [1.56, 0.69, 28.97], [0.17, 2.05, 27.48], [0.17, 10.18, 39.4], [1.56, 8.83, 37.91], [0.17, 10.18, 36.42], [1.56, 8.83, 34.93], [0.17, 10.18, 33.44], [1.56, 8.83, 31.95], [0.17, 10.18, 30.46], [1.56, 8.83, 28.97], [0.17, 10.18, 27.48], [0.17, 7.47, 39.4], [1.56, 6.12, 37.91], [0.17, 7.47, 36.42], [1.56, 6.12, 34.93], [0.17, 7.47, 33.44], [1.56, 6.12, 31.95], [0.17, 7.47, 30.46], [1.56, 6.12, 28.97], [0.17, 7.47, 27.48], [2.95, 4.76, 39.4], [4.33, 3.4, 37.91], [2.95, 4.76, 36.42], [4.33, 3.4, 34.93], [2.95, 4.76, 33.44], [4.33, 3.4, 31.95], [2.95, 4.76, 30.46], [4.33, 3.4, 28.97], [2.95, 4.76, 27.48], [2.95, 2.05, 39.4], [4.33, 0.69, 37.91], [2.95, 2.05, 36.42], [4.33, 0.69, 34.93], [2.95, 2.05, 33.44], [4.33, 0.69, 31.95], [2.95, 2.05, 30.46], [4.33, 0.69, 28.97], [2.95, 2.05, 27.48], [2.95, 10.18, 39.4], [4.33, 8.83, 37.91], [2.95, 10.18, 36.42], [4.33, 8.83, 34.93], [2.95, 10.18, 33.44], [4.33, 8.83, 31.95], [2.95, 10.18, 30.46], [4.33, 8.83, 28.97], [2.95, 10.18, 27.48], [2.95, 7.47, 39.4], [4.33, 6.12, 37.91], [2.95, 7.47, 36.42], [4.33, 6.12, 34.93], [2.95, 7.47, 33.44], [4.33, 6.12, 31.95], [2.95, 7.47, 30.46], [4.33, 6.12, 28.97], [2.95, 7.47, 27.48]], "relaxed_positions_A": [[1.46, 1.28, 6.68], [4.11, 4.14, 6.79], [0.35, 0.46, 8.51], [5.17, 4.98, 8.62], [2.74, 2.65, 8.03], [4.13, 6.88, 9.57], [1.45, 9.42, 9.62], [1.42, 3.95, 9.69], [4.1, 1.47, 9.72], [2.76, 5.45, 11.07], [2.79, 10.84, 11.04], [0.01, 8.15, 11.05], [1.37, 1.41, 12.37], [4.23, 3.99, 12.42], [4.08, 9.42, 12.46], [1.4, 6.86, 12.51], [0.0, 0.0, 13.82], [5.54, 5.43, 13.82], [2.77, 2.71, 13.82], [4.14, 6.86, 15.14], [1.46, 9.42, 15.19], [1.31, 3.99, 15.23], [4.17, 1.43, 15.28], [2.77, 5.43, 16.6], [2.77, 0.0, 16.6], [0.0, 8.14, 16.6], [1.37, 1.43, 17.91], [4.23, 3.99, 17.96], [4.08, 9.42, 18.0], [1.4, 6.86, 18.06], [0.0, 0.0, 19.37], [0.0, 5.43, 19.37], [2.77, 2.71, 19.37], [4.11, 6.83, 20.7], [1.45, 9.36, 20.65], [1.3, 3.99, 20.8], [4.19, 1.44, 20.81], [2.74, 5.39, 22.2], [2.73, 10.83, 22.04], [-0.02, 8.15, 22.09], [1.45, 1.3, 23.47], [4.39, 4.28, 23.64], [4.17, 9.54, 23.44], [1.2, 6.83, 23.7], [2.85, 8.17, 25.05], [4.8, 6.07, 25.38], [3.16, 2.45, 24.53], [1.8, 3.72, 26.17], [4.56, 0.9, 25.93], [0.54, 4.9, 39.49], [1.92, 3.54, 38.0], [0.54, 4.9, 36.51], [1.92, 3.54, 35.03], [0.54, 4.9, 33.54], [1.92, 3.53, 32.02], [0.54, 4.91, 30.51], [1.89, 3.56, 29.0], [0.35, 5.15, 27.49], [0.54, 2.18, 39.49], [1.92, 0.83, 38.0], [0.54, 2.18, 36.51], [1.92, 0.83, 35.03], [0.54, 2.18, 33.54], [1.91, 0.82, 32.02], [0.52, 2.17, 30.48], [1.9, 0.75, 28.96], [0.43, 2.19, 27.52], [0.54, 10.32, 39.49], [1.92, 8.97, 38.0], [0.54, 10.32, 36.51], [1.92, 8.97, 35.03], [0.54, 10.32, 33.54], [1.93, 8.98, 32.04], [0.54, 10.31, 30.49], [1.98, 8.91, 28.96], [0.63, 10.23, 27.39], [0.54, 7.61, 39.49], [1.92, 6.25, 38.0], [0.54, 7.61, 36.51], [1.92, 6.25, 35.03], [0.54, 7.61, 33.54], [1.93, 6.25, 32.03], [0.57, 7.64, 30.53], [1.96, 6.31, 29.0], [0.76, 7.61, 27.25], [3.31, 4.9, 39.49], [4.7, 3.54, 38.0], [3.31, 4.9, 36.51], [4.7, 3.54, 35.03], [3.31, 4.9, 33.54], [4.69, 3.54, 32.01], [3.29, 4.9, 30.51], [4.66, 3.57, 29.01], [3.4, 5.04, 27.48], [3.31, 2.18, 39.49], [4.7, 0.83, 38.0], [3.31, 2.18, 36.51], [4.7, 0.83, 35.03], [3.31, 2.18, 33.54], [4.69, 0.83, 32.01], [3.28, 2.16, 30.49], [4.66, 0.78, 28.99], [3.22, 2.13, 27.56], [3.31, 10.32, 39.49], [4.7, 8.97, 38.0], [3.31, 10.32, 36.51], [4.7, 8.97, 35.03], [3.31, 10.32, 33.54], [4.71, 8.97, 32.04], [3.31, 10.3, 30.51], [4.75, 8.96, 28.93], [3.21, 10.08, 27.29], [3.31, 7.61, 39.49], [4.7, 6.25, 38.0], [3.31, 7.61, 36.51], [4.7, 6.25, 35.03], [3.31, 7.61, 33.54], [4.7, 6.25, 32.03], [3.34, 7.64, 30.54], [4.71, 6.33, 29.08], [3.62, 7.49, 27.25]], "largest_force_eV_per_A": 0.077}, "notes_on_the_results": {"known_limit": "An outer plane is only partly filled on ZnAl₂Se₄(100) (which keeps Se₂ of a plane of Se₄). Such a face's bare levels may be far from a real surface's, and so may the line-up where the crystals hardly bond. The crystals have begun to react or mix, which the values include, where atoms have lost at least half of their shortest bonds to their own crystal and are bonded to the other: 1 Se of ZnAl₂Se₄ (from Al to Fe) and 1 Se of ZnAl₂Se₄ (from Zn to Fe). Against measurements of liquid metals on crystals with a gap, this method's works of separation did worse than predicting no change. They are those of ideal, clean faces, and can be many times the measured ones, above all on diamond, SiC and nitrides. Our DFT code often warns that a k-mesh, which is shifted off Γ, lacks the crystal's symmetry. For 107 bulk crystals with that warning, the HSE06 gaps were within 0.1 eV of VASP's. Its effect on the slabs is untested.", "warnings": ["The interface has rearranged, moving an atom of Zn in ZnAl₂Se₄ by 3.9 Å. The work includes that, and another search could end elsewhere."]}, "run_times": ["structure search with the learned potential PET-MAD and D3 (121 atoms): 161 s on 16 vCPUs (Intel Xeon).", "r²SCAN+rVV10 potentials and edges of a bulk crystal in our DFT code (7 atoms): 7 s on 16 vCPUs (AMD EPYC).", "HSE06 band edges of a bulk crystal in our DFT code (7 atoms): 12 s on 16 vCPUs (AMD EPYC).", "r²SCAN+rVV10 relaxation of a slab in our DFT code, 4 runs (49 to 121 atoms): 51 to 3,673 s each on 16 vCPUs (AMD EPYC, Intel Xeon).", "r²SCAN+rVV10 single point of a slab in our DFT code (121 atoms): 1,096 s on 60 vCPUs (AMD EPYC).", "r²SCAN+rVV10 single point of a slab in our DFT code, 2 runs (49 to 72 atoms): 82 to 123 s each on 16 vCPUs (AMD EPYC, Intel Xeon)."]}